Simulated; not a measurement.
{"reaction": "Ti(CH3)Cl3 + SiH(CH3)3 → TiHCl3 + Si(CH3)4", "what": "Exchange of ligands in the gas: CH3 on Ti changes places with H on the Si of SiH(CH3)3.", "about": "One reaction of two uncharged molecules in the gas. The first is a precursor for atomic layer or chemical vapour deposition, a fragment of one or the product of its earlier exchanges, and the other a co-reactant, etchant, by-product or radical that it may meet. Such reactions run where doses overlap, and are only analogues of those on a surface. The reaction was listed by rule, so the same pair may react faster in another way, and its molecules may never have been made. Each is taken as a monomer, though some, such as BH3 and many of Al's, dimerise. Formulas show which atoms are joined, and no multiple bonds.", "method": {"program": "PySCF 2.15.1, in Gaussian basis sets with density fitting. Elements beyond Kr have scalar-relativistic core potentials, and lighter ones no relativity.", "search": "The learned potential OrbMol-v2 searched each molecule's shapes, conformers and spins. It sought the path from random guesses with the bonds half made, and by drawing the free molecules together, and followed each saddle down on both sides. Isomers of one complex are taken to interconvert freely.", "structures": "The lowest few forms of each molecule and the lowest path's saddles were relaxed in ωB97X-D3(BJ), in def2-TZVP with def2-SVP on C and H. So were that path's intermediates, and the reactants' complex and the deepest one where the potential binds them by over 34 kJ/mol, in one whole spin. That functional also gave the harmonic vibrations (by finite differences), the dipoles, the Mayer bond orders and the Hirshfeld charges, whose free atoms are spherical, spin-restricted Hartree–Fock ones.", "energies": "Single points on those structures in def2-TZVPD, with no counterpoise correction. ωB97M-V is the main method, and each molecule has the spin that is lowest in it. Open shells are unrestricted, and so is a singlet saddle, pair's complex or molecule with a partly filled d shell, where ωB97X-D3(BJ) finds that lower. Those states were tested for stability only in that functional, from which the others start. The d⁰ molecules of Cr, Ru and Os were tested too, unless a doubt says otherwise, but are taken as open shells only where all four functionals prefer that by 8 kJ/mol or more, since exact exchange favours it. Other singlet molecules are restricted and untested. r²SCAN has no exact exchange, and usually puts barriers too low. Spin–orbit coupling is left out, but for the levels of free O, OH and halogen atoms, which are from separate first-order PBE0 runs in our DFT code.", "CCSD(T)": "On restricted Hartree–Fock orbitals with a frozen core, in def2-TZVPP, plus MP2's change on going to def2-QZVPP. It isn't extrapolated to a complete basis. Transition metals' outer s and p shells, and the d shells of Ga to Br and In to I, are correlated in these valence bases with no counterpoise correction, which overbinds their saddles and complexes (by up to 26 kJ/mol, or 39%, in a few tests in MP2).", "thermal_terms": "Ideal gases at 1 bar, of rigid rotors with unscaled harmonic vibrations, each in one conformer. The entropy of modes under about 100 cm⁻¹ is damped by Grimme's formula. All the methods share these terms.", "rates": "Transition-state theory from the free reactants over each saddle, with Eckart's tunnelling. That is in series with their meeting, as hard spheres 5 Å across, and with the products' parting, by detailed balance with such a meeting (or for a single product, with its falling apart at kT/h). They're forward rates, in the limit of high pressure, with any complex in a steady state. An error of 10 kJ/mol changes one eightfold at 300 °C. The shared entropies' error can be tenfold too, and isn't in the spread."}, "known_errors": ["Against measurements on small molecules, ωB97M-V missed three of our five marks. Its reaction enthalpies are off by 7 kJ/mol on average (8%) in 27 cases with no transition metal, which passed, and by 20 (24%) in 14 with one, which missed. Its 16 rates of abstraction are off threefold on average, which passed. Its 12 other rates are off twentyfold, and their changes between like cases by 106%, which missed. The worst are its only two of transition metals: Ti(NMe2)4 with NH3 is ten million times too slow, for no known reason, and Fe(CO)4 with H2, which changes spin, 20,000 times too fast. Its 20 activation energies are off by 7 kJ/mol (42%), which missed. In that order CCSD(T), which lacks that Ti case, is off by 6%, 16%, elevenfold, eightfold and 21%. Four more cases have no calculated rate. Nearly all the rates are of silanes and germanes, and none is of Mo, W, Ru, Rh or Ir, nor of an exchange between centres, a silylation, an addition to an oxo or a transfer of O.", "In 47 random cases with a rate, most of them small, a separate search from other random starts gave one over ten times higher in 1 (2%), by 300,000 times, and over ten times lower in 2.", "DFT refines only the potential's lowest saddle for a stage, unless that fails. "], "molecules": {"Ti(CH3)Cl3": {"spin": "singlet", "reacting_bonds": ["Ti–C 2.01 Å, order 1.20"], "dipole_D": 1.74, "symmetry_number": 3}, "SiH(CH3)3": {"spin": "singlet", "reacting_bonds": ["Si–H 1.49 Å, order 0.94"], "charges_e": ["Si +0.36"], "dipole_D": 0.64, "symmetry_number": 3}, "TiHCl3": {"spin": "singlet", "reacting_bonds": ["Ti–H 1.65 Å, order 0.97"], "dipole_D": 0.0, "symmetry_number": 3}, "Si(CH3)4": {"spin": "singlet", "reacting_bonds": ["Si–C 1.88 Å, order 1.12"], "charges_e": ["Si +0.39"], "dipole_D": 0.0, "symmetry_number": 12}}, "reaction_enthalpy_at_298_K_kJ_mol": {"ωB97M-V": 10.7, "PW6B95-D3(BJ)": 17.4, "PBE0-D3(BJ)": 16.4, "r²SCAN-D4": 20.2, "CCSD(T)": 15.8, "range": "9.5 kJ/mol, 59% of their mean size", "signs": "agree"}, "of_which_zero_point_kJ_mol": -0.1, "reaction_entropy_at_298_K_J_mol_K": -14.1, "ωB97M-V_reaction_free_energy_at_1_bar_kJ_mol": {"100 °C": 15.9, "200 °C": 17.3, "300 °C": 18.7, "400 °C": 20.1}, "paths": [{"whole_spin": "singlet", "tries": 128, "path": "The lowest found. A lower one may exist.", "stages": [{"saddle_between": "the reactants' complex and the products' complex, by descents on the potential, whose saddle is like this one", "imaginary_mode_cm-1": "209i", "enthalpy_over_the_free_reactants_at_298_K_kJ_mol": {"ωB97M-V": 120.3, "PW6B95-D3(BJ)": 106.1, "PBE0-D3(BJ)": 103.5, "r²SCAN-D4": 109.6, "range": "16.8 kJ/mol, 15% of their mean size", "signs": "agree"}, "of_which_zero_point_kJ_mol": 11.4, "entropy_at_298_K_J_mol_K": -191.8, "parting": ["Ti–C 2.22 Å, order 0.72", "Si–H 1.68 Å, order 0.35"], "forming": ["Ti–H 1.69 Å, order 0.55", "Si–C 2.27 Å, order 0.46"], "other_bonds_between_the_two": ["Ti–Si 2.73 Å, order 0.41"], "charge_on_the_first_reactants_atoms_e": -0.16, "structure_Å": "Ti 0.00 0.00 0.00; C -2.15 0.52 0.11; H -2.93 -0.03 0.66; H -2.60 1.22 -0.60; H -1.67 1.16 0.88; Cl 0.41 1.98 -0.91; Cl 1.71 -1.21 -0.76; Cl 0.29 -0.14 2.16; C -3.87 -0.87 -1.64; H -4.47 -1.24 -0.80; H -4.17 -1.45 -2.53; H -4.13 0.18 -1.82; Si -2.04 -1.19 -1.38; H -0.75 -1.48 -0.34; C -1.10 -0.42 -2.80; H 0.00 -0.47 -2.76; H -1.40 0.62 -2.97; H -1.40 -1.01 -3.69; C -1.96 -3.07 -1.40; H -2.59 -3.47 -2.22; H -2.35 -3.48 -0.45; H -0.93 -3.43 -1.53"}]}], "rates": {"°C": [100, 200, 300, 400], "log10_rate_constant_cm3_per_molecule_and_s": {"ωB97M-V": [-33.3, -29.7, -27.2, -25.5], "PW6B95-D3(BJ)": [-31.3, -28.1, -25.9, -24.4], "PBE0-D3(BJ)": [-31.0, -27.8, -25.7, -24.2], "r²SCAN-D4": [-31.8, -28.5, -26.3, -24.7], "range": [2.3, 1.9, 1.5, 1.3]}, "ωB97M-V_log10_chance_per_collision": [-23.8, -20.2, -17.8, -16.1], "ωB97M-V_limited_at_300_°C_by": "a saddle", "ωB97M-V_tunnelling_factor_at_the_highest_saddle": [1.0, 1.0, 1.0, 1.0]}, "run_times": ["search over shapes, conformers and spins, with the learned potential OrbMol-v2, 4 runs (5 to 17 atoms): 17 to 32 s each on 4 vCPUs (AMD EPYC, Intel Xeon).", "ωB97X-D3(BJ) relaxations and vibrations, and single points in four functionals, in PySCF, 3 runs (5 to 17 atoms): 83 to 282 s each on 8 vCPUs (AMD EPYC).", "ωB97X-D3(BJ) relaxations and vibrations, and single points in four functionals, in PySCF (14 atoms): 213 s on 4 vCPUs (AMD EPYC).", "search for a reaction's path, with the learned potential OrbMol-v2, 2 runs (22 atoms): 511 to 578 s each on 16 vCPUs (AMD EPYC).", "ωB97X-D3(BJ) saddle search and vibrations, and single points in four functionals, in PySCF (22 atoms): 1,435 s on 16 vCPUs (AMD EPYC).", "CCSD(T) in a triple-zeta basis, and MP2 in that and a quadruple-zeta one, in PySCF, 3 runs (5 to 14 atoms): 206 to 796 s each on 8 vCPUs (AMD EPYC, Intel Xeon).", "CCSD(T) in a triple-zeta basis, and MP2 in that and a quadruple-zeta one, in PySCF (17 atoms): 1,135 s on 16 vCPUs (AMD EPYC)."]}